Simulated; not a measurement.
{"series": "On bare NiO(100), one Ni atom takes 2 Cl and then 2 of a neutral base", "what_changes": "the ligand", "about": "These values are gathered from the members' own records, and the series may have further members that aren't given here. A pair of members is compared in the methods that have both. The methods disagree on it if two put it in opposite orders, each by more than any stated margin, and it's otherwise too close to tell if one is within that margin. Signs are counted likewise. A percentage is null where the mean size is within the margin. Agreement between methods doesn't show that they're right.", "quantities": [{"quantity": "the energy to take up the last ligand, in eV", "methods_and_checks": ["A model of a step in thermal atomic layer etching. Materials and reagents are varied systematically, so this pair needn't be a known or workable etch. Each value is the energy of its equation's right side less the left, so a large positive one is a very unfavourable step. What isn't in square brackets is a gas. Each gas is the one written molecule, though some would condense or form dimers, as those of Al and Ga do strongly. Plane-wave PAW DFT, with no zero-point terms. Learned potentials proposed the structures, r²SCAN+rVV10 converged them, and any other method is a single point on those. RPBE has no dispersion term, so can put a state that dispersion binds, as it does a large adsorbed molecule, far too high. This sort of step hasn't been checked against measurements on surfaces. With two or more ligands on the atom, one search alone can miss a far lower form. "], "members": [{"member": "CO", "note": "[Ni with 2 Cl and 1 CO, 2 H] + CO → [Ni with 2 Cl and 2 CO, 2 H]. With 2 Cl and 1 CO, the Ni atom has moved 3.2 Å from its site, and is already partly removed. In r²SCAN+rVV10 another spin of the surface lies within 0.3 eV, which the other methods didn't calculate and may prefer. With 2 Cl and 2 CO, the Ni atom has moved 3.5 Å from its site, and is already partly removed. By a learned potential, the surface with 2 Cl and 2 CO on its Ni atom and 2 H on its O atoms is metastable by about 0.8 eV. HSE06-D3(BJ) is less sure here. Its own record lists a doubt.", "r²SCAN+rVV10": -0.56, "HSE06-D3(BJ)": 0.05, "rev-vdW-DF2": -1.05, "RPBE": -0.67}, {"member": "NH₃", "note": "[Ni with 2 Cl and 1 NH₃, 2 H] + NH₃ → [Ni with 2 Cl and 2 NH₃, 2 H]. With 2 Cl and 2 NH₃, a form with a ligand on a neighbouring atom may lie lower. With 2 Cl and 2 NH₃, the Ni atom has moved 2.8 Å from its site, and is already partly removed. HSE06-D3(BJ) is less sure here.", "r²SCAN+rVV10": -0.78, "HSE06-D3(BJ)": -0.65, "rev-vdW-DF2": -0.68, "RPBE": -0.16, "ωB97M-V": -0.74}, {"member": "NMe₃", "note": "[Ni with 2 Cl and 1 NMe₃, 2 H] + NMe₃ → [Ni with 2 Cl and 2 NMe₃, 2 H]. With 2 Cl and 2 NMe₃, a form with a ligand on a neighbouring atom may lie lower. With 2 Cl and 2 NMe₃, the Ni atom has moved 3.2 Å from its site, and is already partly removed. NMe₃ is trimethylamine. HSE06-D3(BJ) is less sure here.", "r²SCAN+rVV10": -0.37, "HSE06-D3(BJ)": -0.3, "rev-vdW-DF2": -0.29, "RPBE": 0.4}, {"member": "PMe₃", "note": "[Ni with 2 Cl and 1 PMe₃, 2 H] + PMe₃ → [Ni with 2 Cl and 2 PMe₃, 2 H]. With 2 Cl and 2 PMe₃, a form with a ligand on a neighbouring atom may lie lower. With 2 Cl and 2 PMe₃, the Ni atom has moved 3.2 Å from its site, and is already partly removed. PMe₃ is trimethylphosphine. HSE06-D3(BJ) is less sure here.", "r²SCAN+rVV10": -0.83, "HSE06-D3(BJ)": -0.71, "rev-vdW-DF2": -0.85, "RPBE": 0.02}, {"member": "py", "note": "No reliable value was found."}], "agreement": {"margin": 0.03, "all methods but RPBE": {"on_each_member's_sign": {"agree": 3, "disagree": 1}, "on_each_pair's_order": {"agree": 3, "disagree": 3}}, "all methods": {"on_each_member's_sign": {"agree": 1, "disagree": 2, "too_close_to_tell": 1}, "on_each_pair's_order": {"agree": 2, "disagree": 4}}, "HSE06-D3(BJ) against r²SCAN+rVV10": {"on_each_member's_sign": {"agree": 3, "disagree": 1}, "on_each_pair's_order": {"agree": 5, "disagree": 1}, "mean_difference": 0.233, "mean_absolute_difference_as_percent_of_the_mean_size": 36.6, "mean_absolute_difference_in_changes_between_members_as_percent_of_their_mean_size": 101.9}, "rev-vdW-DF2 against r²SCAN+rVV10": {"on_each_member's_sign": {"agree": 4, "disagree": 0}, "on_each_pair's_order": {"agree": 4, "disagree": 2}, "mean_difference": -0.0825, "mean_absolute_difference_as_percent_of_the_mean_size": 27.2, "mean_absolute_difference_in_changes_between_members_as_percent_of_their_mean_size": 116.9}, "RPBE against r²SCAN+rVV10": {"on_each_member's_sign": {"agree": 2, "disagree": 1, "too_close_to_tell": 1}, "on_each_pair's_order": {"agree": 3, "disagree": 3}, "mean_difference": 0.532, "mean_absolute_difference_as_percent_of_the_mean_size": 92.5, "mean_absolute_difference_in_changes_between_members_as_percent_of_their_mean_size": 189.4}}}, {"quantity": "the energy for the atom to leave with its ligands, in eV", "methods_and_checks": ["A model of a step in thermal atomic layer etching. Materials and reagents are varied systematically, so this pair needn't be a known or workable etch. Each value is the energy of its equation's right side less the left, so a large positive one is a very unfavourable step. What isn't in square brackets is a gas. Each gas is the one written molecule, though some would condense or form dimers, as those of Al and Ga do strongly. Plane-wave PAW DFT, with no zero-point terms. Learned potentials proposed the structures, r²SCAN+rVV10 converged them, and any other method is a single point on those. RPBE has no dispersion term, so can put a state that dispersion binds, as it does a large adsorbed molecule, far too high. This sort of step hasn't been checked against measurements on surfaces. With two or more ligands on the atom, one search alone can miss a far lower form. "], "members": [{"member": "CO", "note": "[Ni with 2 Cl and 2 CO, 2 H] → [vacancy, 2 H] + NiCl₂(CO)₂. In r²SCAN+rVV10 another spin of the surface lies within 0.3 eV, which the other methods didn't calculate and may prefer. With 2 Cl and 2 CO, the Ni atom has moved 3.5 Å from its site, and is already partly removed. By a learned potential, the surface with 2 Cl and 2 CO on its Ni atom and 2 H on its O atoms is metastable by about 0.8 eV. HSE06-D3(BJ) is less sure here. Its own record lists a doubt.", "r²SCAN+rVV10": 2.55, "HSE06-D3(BJ)": 1.57, "rev-vdW-DF2": 2.71, "RPBE": 1.15}, {"member": "NH₃", "note": "[Ni with 2 Cl and 2 NH₃, 2 H] → [vacancy, 2 H] + NiCl₂(NH₃)₂. With 2 Cl and 2 NH₃, a form with a ligand on a neighbouring atom may lie lower. With 2 Cl and 2 NH₃, the Ni atom has moved 2.8 Å from its site, and is already partly removed. In r²SCAN+rVV10 another spin of NiCl₂(NH₃)₂ lies within 0.3 eV, which the other methods didn't calculate and may prefer. The Ni ion's spin changes, on which methods differ much. HSE06-D3(BJ) is less sure here.", "r²SCAN+rVV10": 2.6, "HSE06-D3(BJ)": 2.65, "rev-vdW-DF2": 1.51, "RPBE": 0.05, "ωB97M-V": 2.59}, {"member": "NMe₃", "note": "[Ni with 2 Cl and 2 NMe₃, 2 H] → [vacancy, 2 H] + NiCl₂(NMe₃)₂. With 2 Cl and 2 NMe₃, a form with a ligand on a neighbouring atom may lie lower. With 2 Cl and 2 NMe₃, the Ni atom has moved 3.2 Å from its site, and is already partly removed. HSE06-D3(BJ) is less sure here.", "r²SCAN+rVV10": 2.07, "HSE06-D3(BJ)": 2.07, "rev-vdW-DF2": 1.73, "RPBE": -0.27}, {"member": "PMe₃", "note": "[Ni with 2 Cl and 2 PMe₃, 2 H] → [vacancy, 2 H] + NiCl₂(PMe₃)₂. With 2 Cl and 2 PMe₃, a form with a ligand on a neighbouring atom may lie lower. With 2 Cl and 2 PMe₃, the Ni atom has moved 3.2 Å from its site, and is already partly removed. In r²SCAN+rVV10 another spin of NiCl₂(PMe₃)₂ lies within 0.3 eV, which the other methods didn't calculate and may prefer. The Ni ion's spin changes, on which methods differ much. HSE06-D3(BJ) is less sure here.", "r²SCAN+rVV10": 2.34, "HSE06-D3(BJ)": 2.54, "rev-vdW-DF2": 1.54, "RPBE": -0.56}, {"member": "py", "note": "No reliable value was found."}], "agreement": {"margin": 0.03, "all methods but RPBE": {"on_each_member's_sign": {"agree": 4, "disagree": 0}, "on_each_pair's_order": {"agree": 0, "disagree": 5, "too_close_to_tell": 1}}, "all methods": {"on_each_member's_sign": {"agree": 2, "disagree": 2}, "on_each_pair's_order": {"agree": 0, "disagree": 5, "too_close_to_tell": 1}}, "HSE06-D3(BJ) against r²SCAN+rVV10": {"on_each_member's_sign": {"agree": 4, "disagree": 0}, "on_each_pair's_order": {"agree": 4, "disagree": 2}, "mean_difference": -0.182, "mean_absolute_difference_as_percent_of_the_mean_size": 12.9, "mean_absolute_difference_in_changes_between_members_as_percent_of_their_mean_size": 199.4}, "rev-vdW-DF2 against r²SCAN+rVV10": {"on_each_member's_sign": {"agree": 4, "disagree": 0}, "on_each_pair's_order": {"agree": 2, "disagree": 3, "too_close_to_tell": 1}, "mean_difference": -0.517, "mean_absolute_difference_as_percent_of_the_mean_size": 25.0, "mean_absolute_difference_in_changes_between_members_as_percent_of_their_mean_size": 233.9}, "RPBE against r²SCAN+rVV10": {"on_each_member's_sign": {"agree": 2, "disagree": 2}, "on_each_pair's_order": {"agree": 4, "disagree": 2}, "mean_difference": -2.3, "mean_absolute_difference_as_percent_of_the_mean_size": 96.1, "mean_absolute_difference_in_changes_between_members_as_percent_of_their_mean_size": 261.7}}}, {"quantity": "the energy of the whole removal from this site, in eV", "methods_and_checks": ["A model of a step in thermal atomic layer etching. Materials and reagents are varied systematically, so this pair needn't be a known or workable etch. Each value is the energy of its equation's right side less the left, so a large positive one is a very unfavourable step. What isn't in square brackets is a gas. Each gas is the one written molecule, though some would condense or form dimers, as those of Al and Ga do strongly. Plane-wave PAW DFT, with no zero-point terms. Learned potentials proposed the structures, r²SCAN+rVV10 converged them, and any other method is a single point on those. RPBE has no dispersion term, so can put a state that dispersion binds, as it does a large adsorbed molecule, far too high. This sort of step hasn't been checked against measurements on surfaces. With two or more ligands on the atom, one search alone can miss a far lower form. "], "members": [{"member": "CO", "note": "[surface] + 2 HCl + 2 CO → [vacancy, 2 H] + NiCl₂(CO)₂. The Ni ion's spin changes, on which methods differ much. HSE06-D3(BJ) is less sure here. Its own record lists a doubt.", "r²SCAN+rVV10": -1.35, "HSE06-D3(BJ)": -0.72, "rev-vdW-DF2": -2.12, "RPBE": -1.74, "ωB97M-V": -0.27}, {"member": "NH₃", "note": "[surface] + 2 HCl + 2 NH₃ → [vacancy, 2 H] + NiCl₂(NH₃)₂. In r²SCAN+rVV10 another spin of NiCl₂(NH₃)₂ lies within 0.3 eV, which the other methods didn't calculate and may prefer. The Ni ion's spin changes, on which methods differ much. HSE06-D3(BJ) is less sure here.", "r²SCAN+rVV10": -1.8, "HSE06-D3(BJ)": -1.53, "rev-vdW-DF2": -2.42, "RPBE": -1.92, "ωB97M-V": -1.46}, {"member": "NMe₃", "note": "[surface] + 2 HCl + 2 NMe₃ → [vacancy, 2 H] + NiCl₂(NMe₃)₂. HSE06-D3(BJ) is less sure here.", "r²SCAN+rVV10": -2.03, "HSE06-D3(BJ)": -1.84, "rev-vdW-DF2": -1.97, "RPBE": -1.23, "ωB97M-V": -1.87}, {"member": "PMe₃", "note": "[surface] + 2 HCl + 2 PMe₃ → [vacancy, 2 H] + NiCl₂(PMe₃)₂. In r²SCAN+rVV10 another spin of NiCl₂(PMe₃)₂ lies within 0.3 eV, which the other methods didn't calculate and may prefer. The Ni ion's spin changes, on which methods differ much. HSE06-D3(BJ) is less sure here.", "r²SCAN+rVV10": -2.69, "HSE06-D3(BJ)": -2.3, "rev-vdW-DF2": -3.29, "RPBE": -2.5, "ωB97M-V": -2.07}, {"member": "py", "note": "[surface] + 2 HCl + 2 pyridine → [vacancy, 2 H] + NiCl₂(py)₂. In r²SCAN+rVV10 another spin of NiCl₂(py)₂ lies within 0.3 eV, which the other methods didn't calculate and may prefer. HSE06-D3(BJ) is less sure here. Its own record lists a doubt.", "r²SCAN+rVV10": -2.04, "HSE06-D3(BJ)": -1.92, "rev-vdW-DF2": -2.02, "RPBE": -1.55, "ωB97M-V": -1.82}], "agreement": {"margin": 0.03, "all methods but RPBE": {"on_each_member's_sign": {"agree": 5, "disagree": 0}, "on_each_pair's_order": {"agree": 5, "disagree": 5}}, "all methods": {"on_each_member's_sign": {"agree": 5, "disagree": 0}, "on_each_pair's_order": {"agree": 5, "disagree": 5}}, "HSE06-D3(BJ) against r²SCAN+rVV10": {"on_each_member's_sign": {"agree": 5, "disagree": 0}, "on_each_pair's_order": {"agree": 9, "disagree": 0, "too_close_to_tell": 1}, "mean_difference": 0.32, "mean_absolute_difference_as_percent_of_the_mean_size": 16.1, "mean_absolute_difference_in_changes_between_members_as_percent_of_their_mean_size": 41.8}, "rev-vdW-DF2 against r²SCAN+rVV10": {"on_each_member's_sign": {"agree": 5, "disagree": 0}, "on_each_pair's_order": {"agree": 5, "disagree": 4, "too_close_to_tell": 1}, "mean_difference": -0.382, "mean_absolute_difference_as_percent_of_the_mean_size": 20.9, "mean_absolute_difference_in_changes_between_members_as_percent_of_their_mean_size": 78.8}, "ωB97M-V against r²SCAN+rVV10": {"on_each_member's_sign": {"agree": 5, "disagree": 0}, "on_each_pair's_order": {"agree": 9, "disagree": 0, "too_close_to_tell": 1}, "mean_difference": 0.484, "mean_absolute_difference_as_percent_of_the_mean_size": 24.4, "mean_absolute_difference_in_changes_between_members_as_percent_of_their_mean_size": 76.7}, "RPBE against r²SCAN+rVV10": {"on_each_member's_sign": {"agree": 5, "disagree": 0}, "on_each_pair's_order": {"agree": 5, "disagree": 4, "too_close_to_tell": 1}, "mean_difference": 0.194, "mean_absolute_difference_as_percent_of_the_mean_size": 20.1, "mean_absolute_difference_in_changes_between_members_as_percent_of_their_mean_size": 102.4}}}, {"quantity": "the energy of the whole removal from the bulk crystal, in eV", "methods_and_checks": ["A model of a step in thermal atomic layer etching. Materials and reagents are varied systematically, so this pair needn't be a known or workable etch. Each value is the energy of its equation's right side less the left, so a large positive one is a very unfavourable step. What isn't in square brackets is a gas. Each gas is the one written molecule, though some would condense or form dimers, as those of Al and Ga do strongly. Plane-wave PAW DFT, with no zero-point terms. Learned potentials proposed the structures, r²SCAN+rVV10 converged them, and any other method is a single point on those. RPBE has no dispersion term, so can put a state that dispersion binds, as it does a large adsorbed molecule, far too high. This sort of step hasn't been checked against measurements on surfaces. With two or more ligands on the atom, one search alone can miss a far lower form. "], "members": [{"member": "CO", "note": "[Ni's share of the crystal] + 2 HCl + 2 CO → NiCl₂(CO)₂ + H₂O. The Ni ion's spin changes, on which methods differ much. Its own record lists a doubt.", "r²SCAN+rVV10": -0.93, "HSE06-D3(BJ)": -0.51, "rev-vdW-DF2": -1.79, "RPBE": -2.04, "ωB97M-V": -0.02}, {"member": "NH₃", "note": "[Ni's share of the crystal] + 2 HCl + 2 NH₃ → NiCl₂(NH₃)₂ + H₂O. In r²SCAN+rVV10 another spin of NiCl₂(NH₃)₂ lies within 0.3 eV, which the other methods didn't calculate and may prefer. The Ni ion's spin changes, on which methods differ much.", "r²SCAN+rVV10": -1.38, "HSE06-D3(BJ)": -1.33, "rev-vdW-DF2": -2.1, "RPBE": -2.22, "ωB97M-V": -1.21}, {"member": "NMe₃", "note": "[Ni's share of the crystal] + 2 HCl + 2 NMe₃ → NiCl₂(NMe₃)₂ + H₂O.", "r²SCAN+rVV10": -1.61, "HSE06-D3(BJ)": -1.63, "rev-vdW-DF2": -1.64, "RPBE": -1.53, "ωB97M-V": -1.62}, {"member": "PMe₃", "note": "[Ni's share of the crystal] + 2 HCl + 2 PMe₃ → NiCl₂(PMe₃)₂ + H₂O. In r²SCAN+rVV10 another spin of NiCl₂(PMe₃)₂ lies within 0.3 eV, which the other methods didn't calculate and may prefer. The Ni ion's spin changes, on which methods differ much.", "r²SCAN+rVV10": -2.27, "HSE06-D3(BJ)": -2.09, "rev-vdW-DF2": -2.96, "RPBE": -2.8, "ωB97M-V": -1.82}, {"member": "py", "note": "[Ni's share of the crystal] + 2 HCl + 2 pyridine → NiCl₂(py)₂ + H₂O. In r²SCAN+rVV10 another spin of NiCl₂(py)₂ lies within 0.3 eV, which the other methods didn't calculate and may prefer. Its own record lists a doubt.", "r²SCAN+rVV10": -1.62, "HSE06-D3(BJ)": -1.71, "rev-vdW-DF2": -1.69, "RPBE": -1.85, "ωB97M-V": -1.57}], "agreement": {"margin": 0.03, "all methods but RPBE": {"on_each_member's_sign": {"agree": 4, "disagree": 0, "too_close_to_tell": 1}, "on_each_pair's_order": {"agree": 5, "disagree": 5}}, "all methods": {"on_each_member's_sign": {"agree": 4, "disagree": 0, "too_close_to_tell": 1}, "on_each_pair's_order": {"agree": 5, "disagree": 5}}, "HSE06-D3(BJ) against r²SCAN+rVV10": {"on_each_member's_sign": {"agree": 5, "disagree": 0}, "on_each_pair's_order": {"agree": 9, "disagree": 0, "too_close_to_tell": 1}, "mean_difference": 0.108, "mean_absolute_difference_as_percent_of_the_mean_size": 9.7, "mean_absolute_difference_in_changes_between_members_as_percent_of_their_mean_size": 41.8}, "rev-vdW-DF2 against r²SCAN+rVV10": {"on_each_member's_sign": {"agree": 5, "disagree": 0}, "on_each_pair's_order": {"agree": 5, "disagree": 4, "too_close_to_tell": 1}, "mean_difference": -0.474, "mean_absolute_difference_as_percent_of_the_mean_size": 30.3, "mean_absolute_difference_in_changes_between_members_as_percent_of_their_mean_size": 79.1}, "ωB97M-V against r²SCAN+rVV10": {"on_each_member's_sign": {"agree": 4, "disagree": 0, "too_close_to_tell": 1}, "on_each_pair's_order": {"agree": 9, "disagree": 0, "too_close_to_tell": 1}, "mean_difference": 0.314, "mean_absolute_difference_as_percent_of_the_mean_size": 20.4, "mean_absolute_difference_in_changes_between_members_as_percent_of_their_mean_size": 76.7}, "RPBE against r²SCAN+rVV10": {"on_each_member's_sign": {"agree": 5, "disagree": 0}, "on_each_pair's_order": {"agree": 5, "disagree": 4, "too_close_to_tell": 1}, "mean_difference": -0.526, "mean_absolute_difference_as_percent_of_the_mean_size": 35.7, "mean_absolute_difference_in_changes_between_members_as_percent_of_their_mean_size": 102.4}}}]}